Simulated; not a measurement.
{"material": "Fm-3m Mg₂Si(111) on Pm-3m ScF₃(110)", "family": "junctions of semiconductors and insulators", "design": {"substrate": "ScF3", "film": "Mg2Si", "fit": 1}, "method": "One abrupt interface between two stoichiometric slabs in vacuum, at 0 K, with the film strained to the substrate. Indices are on the axes of each space group's standard setting. Each crystal was relaxed beforehand in r²SCAN+rVV10 in VASP. The learned potential PET-MAD ranked its faces and endings, and with D3 chose the arrangement, and but for magnetic metals and some other magnets set the film's thinning and inner displacements and each slab's far face, which DFT holds as they are. r²SCAN+rVV10 in our DFT code (PAW, 480 eV, dipole correction) relaxed up to 6 Å on each side of the interface, and the same atoms of each slab alone, for up to three pairs of endings. The values are those of the pair with the highest work of separation less the cost of its two cuts, which is the potential's less what the bare slabs gain in DFT. Band edges are those of the unstrained bulk crystals in HSE06, plus any spin–orbit shift from r²SCAN in VASP, lined up by the atoms' potentials in each slab's middle, and followed to the interface along any field there.", "check_against_measurements": {"summary": "The valence offsets were compared with published measurements on 103 pairs, whatever face was measured, and the conduction offsets on 40, many of them derived from measured gaps. They were 0.91 and 0.93 eV off (root mean square). Half of the valence offsets were within 0.38 eV, but 19 missed by over 1 eV, and the worst by 3.9 eV. Sorted afterwards, those with a face that is said to be made neutral by a partly filled plane, or with a warning of a field, did no better than predicting no change, and those with a gap of over 6 eV were about 1.2 eV off. The work and the dipole are unchecked. About a fifth of the library was added after this comparison: most of its magnets, ordered alloys and semimetals, every crystal of over 24 atoms, and those with Pr, Nd or a noble gas.", "properties": {"valence offset": {"bar": "missed, with a mean error in a change of 0.92 eV, against a bar of 0.35 and 1.76 for predicting no change", "least_change_taken_as_resolved": "0.95 eV"}, "conduction offset": {"bar": "missed, with a mean error in a change of 0.70 eV, against a bar of 0.35 and 1.42 for predicting no change", "least_change_taken_as_resolved": "0.95 eV"}}}, "known_limit": "Our DFT code often warns that a k-mesh, which is shifted off Γ, lacks the crystal's symmetry. For 107 bulk crystals with that warning, the HSE06 gaps were within 0.1 eV of VASP's. Its effect on the slabs is untested.", "warnings": ["Nothing tests how far the two crystals would react in time, or whether this interface could be grown. Other faces, endings or oxygen contents can give very different values."], "caution": "Some of these results are doubtful; see the notes after them.", "substrate": {"formula": "ScF3", "space_group": "Pm-3m", "lattice_lengths_A": [4.032, 4.032, 4.032], "face": "(110)", "cells_in_the_ending": 1, "outer_planes_before_relaxing": "F, ScF at 1.4 Å, F₂ at 2.9 Å (the cut goes through a plane of F₂, and leaves it partly filled, with F)", "on_the_relaxed_bare_face": "each element's outermost atom lies at a depth of 0.0 Å for F and 1.8 Å for Sc", "hse06_gap_eV": 8.79, "r2scan_rvv10_gap_without_spin_orbit_coupling_eV": 6.98, "spin_orbit_coupling_included": false, "bare_ionisation_energy_eV": 12.95, "bare_electron_affinity_eV": 4.16}, "film": {"formula": "Mg2Si", "space_group": "Fm-3m", "lattice_lengths_A": [6.322, 6.322, 6.322], "face": "(111)", "cells_in_the_ending": 1, "outer_planes_before_relaxing": "Mg, Si at 0.9 Å, Mg at 1.8 Å", "on_the_relaxed_bare_face": "each element's outermost atom lies at a depth of 0.0 Å for Mg and 0.6 Å for Si", "note": "The lattice lengths are the unstrained crystal's, and the bare levels the strained film's.", "hse06_gap_eV": 0.54, "r2scan_rvv10_gap_without_spin_orbit_coupling_eV": 0.4, "spin_orbit_coupling_included": false, "bare_ionisation_energy_eV": 3.73, "bare_electron_affinity_eV": 3.19}, "fit": "5 cells of Mg₂Si(111) on 4 of ScF₃(110), with [1-21] along [001], in 91.9 Å² and 217 atoms; the film is strained by +4.1% and +2.0% in the plane and −1.2% along its normal", "values": {"valence_offset_eV": 6.51, "conduction_offset_eV": -1.75, "work_of_separation_J_per_m2": 0.88, "shortest_distance_across_A": 1.97, "interface_dipole_eV": -2.71, "alignment": "straddling (type I), with the lower conduction edge in Mg₂Si and the higher valence edge in Mg₂Si"}, "standard_errors": {}, "definitions": {"valence_offset_eV": "The film's valence edge less the substrate's.", "conduction_offset_eV": "The film's conduction edge less the substrate's.", "work_of_separation_J_per_m2": "The energy to part the interface into two relaxed slabs, with the film still strained.", "shortest_distance_across_A": "The shortest distance between an atom of the substrate and one of the film.", "interface_dipole_eV": "How far joining raises the film's levels against the substrate's, from where a common vacuum level puts them."}, "search": ["the learned potential PET-MAD, with D3's dispersion, relaxed 32 placings, and has a work of separation of 1.02 J/m² for this one", "ScF₃ ends, before relaxing and in one cell of its face, in F, ScF at 1.4 Å, F₂ at 2.9 Å (the cut goes through a plane of F₂, and leaves it partly filled, with F)", "Mg₂Si ends, before relaxing and in one cell of its face, in Mg, Si at 0.9 Å, Mg at 1.8 Å"], "other_endings": [], "bonding": "shortest distance across 1.97 Å (Mg–F, the film's atom first); contacts within 1.17 times their covalent radii and 0.7 Å of both atoms' shortest: Mg–F 8.7 per nm² at 1.97–2.04 Å, Si–Sc 4.4 per nm² at 2.82–3.18 Å", "structure": {"cell_A": [[-8.063, 0.0, 0.0], [-4.032, -11.403, 0.0], [0.0, 0.0, 57.6]], "symbols": "F Sc F F F Sc F F F Sc F F F Sc F F F Sc F F F Sc F F F Sc F F F Sc F F F Sc F F F Sc F F F Sc F F F Sc F F F Sc F F F Sc F F F Sc F F F Sc F F F Sc F F F Sc F F F Sc F F F Sc F F F Sc F F F Sc F F F Sc F F F Sc F F F Sc F F F Sc F F F Sc F F F Sc F F Mg Si Mg Mg Si Mg Mg Si Mg Mg Si Mg Mg Si Mg Mg Si Mg Mg Si Mg Mg Si Mg Mg Si Mg Mg Si Mg Mg Si Mg Mg Si Mg Mg Si Mg Mg Si Mg Mg Si Mg Mg Si Mg Mg Si Mg Mg Si Mg Mg Si Mg Mg Si Mg Mg Si Mg Mg Si Mg Mg Si Mg Mg Si Mg Mg Si Mg Mg Si Mg Mg Si Mg Mg Si Mg Mg Si Mg Mg Si Mg Mg Si Mg Mg Si Mg Mg Si Mg Mg Si Mg Mg Si Mg", "substrate_atoms": 112, "positions_from_the_learned_potential_A": [[-8.06, -4.98, 6.96], [-8.06, -5.69, 8.64], [-6.04, -5.94, 8.67], [-8.06, -1.62, 9.87], [-8.06, -4.32, 10.05], [-8.06, -2.85, 11.43], [-6.04, -2.85, 11.46], [-8.06, -4.28, 12.85], [-8.06, -1.43, 12.85], [-8.06, -5.7, 14.28], [-6.05, -5.7, 14.28], [-8.06, -1.43, 15.7], [-8.06, -4.28, 15.7], [-8.06, -2.85, 17.13], [-6.05, -2.85, 17.13], [-8.06, -4.28, 18.55], [-8.06, -1.43, 18.55], [-8.06, -5.7, 19.98], [-6.05, -5.7, 19.98], [-8.06, -1.43, 21.4], [-8.06, -4.28, 21.4], [-8.08, -2.86, 22.76], [-6.06, -2.89, 22.82], [-8.16, -4.55, 23.9], [-7.92, -1.54, 24.29], [-8.21, -5.47, 25.61], [-5.95, -5.52, 25.93], [-8.0, -3.51, 26.21], [-4.03, -4.98, 6.96], [-4.03, -5.69, 8.64], [-10.07, -5.94, 8.67], [-4.03, -1.62, 9.87], [-4.03, -4.32, 10.05], [-4.03, -2.85, 11.43], [-2.01, -2.85, 11.46], [-4.03, -4.28, 12.85], [-4.03, -1.43, 12.85], [-4.03, -5.7, 14.28], [-2.02, -5.7, 14.28], [-4.03, -1.43, 15.7], [-4.03, -4.28, 15.7], [-4.03, -2.85, 17.13], [-2.02, -2.85, 17.13], [-4.03, -4.28, 18.55], [-4.03, -1.43, 18.55], [-4.03, -5.7, 19.98], [-2.02, -5.7, 19.98], [-4.03, -1.43, 21.4], [-4.03, -4.28, 21.4], [-4.06, -2.86, 22.78], [-2.04, -2.81, 22.94], [-4.16, -4.4, 24.2], [-4.14, -1.43, 24.25], [-3.81, -5.77, 25.59], [-9.99, -6.86, 25.83], [-2.18, -4.49, 25.8], [-8.06, -10.69, 6.96], [-8.06, -11.39, 8.64], [-2.01, -0.23, 8.67], [-8.06, -7.32, 9.87], [-8.06, -10.02, 10.05], [-8.06, -8.55, 11.43], [-6.04, -8.55, 11.46], [-8.06, -9.98, 12.85], [-8.06, -7.13, 12.85], [-4.03, 0.0, 14.28], [-2.02, 0.0, 14.28], [-8.06, -7.13, 15.7], [-8.06, -9.98, 15.7], [-8.06, -8.55, 17.13], [-6.05, -8.55, 17.13], [-8.06, -9.98, 18.55], [-8.06, -7.13, 18.55], [-4.03, 0.0, 19.98], [-2.02, 0.0, 19.98], [-8.06, -7.13, 21.4], [-8.06, -9.98, 21.4], [-8.04, -8.51, 22.83], [-6.03, -8.65, 22.89], [-8.22, -9.98, 24.32], [-7.84, -7.15, 24.43], [-3.75, -0.02, 25.58], [-2.06, -1.31, 25.78], [-5.97, -10.33, 25.72], [-4.03, -10.69, 6.96], [-12.09, -11.39, 8.64], [-6.04, -0.23, 8.67], [-4.03, -7.32, 9.87], [-4.03, -10.02, 10.05], [-4.03, -8.55, 11.43], [-10.08, -8.55, 11.46], [-4.03, -9.98, 12.85], [-4.03, -7.13, 12.85], [0.0, 0.0, 14.28], [-6.05, 0.0, 14.28], [-4.03, -7.13, 15.7], [-4.03, -9.98, 15.7], [-4.03, -8.55, 17.13], [-10.08, -8.55, 17.13], [-4.03, -9.98, 18.55], [-4.03, -7.13, 18.55], [0.0, 0.0, 19.98], [-6.05, 0.0, 19.98], [-4.03, -7.13, 21.4], [-4.03, -9.98, 21.4], [-4.01, -8.58, 22.78], [-10.06, -8.39, 22.93], [-3.85, -10.21, 24.0], [-4.17, -7.27, 24.4], [-0.03, -0.03, 25.56], [-5.9, -0.37, 25.91], [-3.64, -9.74, 26.52], [-2.99, -0.74, 50.64], [-0.31, -0.75, 50.05], [-1.64, -3.03, 49.08], [-0.29, -0.75, 47.3], [-1.63, -3.03, 46.38], [-2.98, -0.75, 45.51], [-1.63, -3.03, 43.69], [-2.98, -0.75, 42.8], [-0.29, -0.75, 41.91], [-2.98, -0.75, 40.08], [-0.29, -0.75, 39.19], [-1.63, -3.03, 38.3], [-0.29, -0.75, 36.47], [-1.63, -3.03, 35.58], [-2.98, -0.75, 34.69], [-1.63, -3.03, 32.86], [-2.98, -0.75, 31.99], [-0.29, -0.71, 31.11], [-2.91, -0.81, 29.23], [-0.31, -0.71, 28.44], [-1.66, -2.89, 26.94], [-7.03, -3.03, 50.64], [-4.34, -3.03, 50.05], [-5.67, -5.31, 49.08], [-4.32, -3.03, 47.3], [-5.66, -5.31, 46.38], [-7.01, -3.03, 45.51], [-5.66, -5.31, 43.69], [-7.01, -3.03, 42.8], [-4.32, -3.03, 41.91], [-7.01, -3.03, 40.08], [-4.32, -3.03, 39.19], [-5.67, -5.31, 38.3], [-4.32, -3.03, 36.47], [-5.66, -5.31, 35.58], [-7.01, -3.03, 34.69], [-5.66, -5.31, 32.86], [-7.02, -3.03, 32.0], [-4.38, -3.01, 31.0], [-7.31, -3.05, 29.31], [-4.3, -3.01, 28.29], [-5.81, -5.2, 27.89], [-7.03, -7.59, 50.64], [-4.34, -7.59, 50.05], [-5.67, -9.87, 49.08], [-4.32, -7.59, 47.3], [-5.66, -9.87, 46.38], [-7.01, -7.59, 45.51], [-5.66, -9.87, 43.69], [-7.01, -7.59, 42.8], [-4.32, -7.59, 41.91], [-7.01, -7.59, 40.08], [-4.32, -7.59, 39.19], [-5.67, -9.87, 38.3], [-4.32, -7.59, 36.47], [-5.66, -9.87, 35.58], [-7.01, -7.59, 34.69], [-5.66, -9.87, 32.86], [-6.99, -7.63, 32.02], [-4.3, -7.51, 31.08], [-7.02, -7.65, 29.31], [-4.3, -7.37, 28.41], [-5.46, -9.57, 27.47], [-2.99, -5.31, 50.64], [-8.37, -5.31, 50.05], [-9.7, -7.59, 49.08], [-8.35, -5.31, 47.3], [-9.7, -7.59, 46.38], [-2.98, -5.31, 45.51], [-9.7, -7.59, 43.69], [-2.98, -5.31, 42.8], [-8.35, -5.31, 41.91], [-2.98, -5.31, 40.08], [-8.35, -5.31, 39.19], [-9.7, -7.59, 38.3], [-8.35, -5.31, 36.47], [-9.69, -7.59, 35.58], [-2.98, -5.31, 34.69], [-9.7, -7.59, 32.86], [-2.98, -5.28, 32.02], [-8.34, -5.38, 31.15], [-2.9, -5.15, 29.29], [-8.37, -5.48, 28.51], [-9.75, -7.71, 27.58], [-11.06, -9.87, 50.64], [-8.37, -9.87, 50.05], [-5.67, -0.75, 49.08], [-8.35, -9.87, 47.3], [-5.66, -0.75, 46.38], [-11.04, -9.87, 45.51], [-5.66, -0.75, 43.69], [-11.04, -9.87, 42.8], [-8.35, -9.87, 41.91], [-11.04, -9.87, 40.08], [-8.35, -9.87, 39.19], [-5.67, -0.75, 38.3], [-8.35, -9.87, 36.47], [-5.66, -0.75, 35.58], [-11.04, -9.87, 34.69], [-5.66, -0.75, 32.86], [-11.02, -9.85, 31.99], [-8.33, -9.93, 31.02], [-11.06, -9.84, 29.29], [-8.29, -9.94, 28.26], [-5.78, -0.85, 27.84]], "relaxed_positions_A": [[-8.06, -4.98, 6.96], [-8.06, -5.69, 8.64], [-6.04, -5.94, 8.67], [-8.06, -1.62, 9.87], [-8.06, -4.32, 10.05], [-8.06, -2.85, 11.43], [-6.04, -2.85, 11.46], [-8.06, -4.28, 12.85], [-8.06, -1.43, 12.85], [-8.06, -5.7, 14.28], [-6.05, -5.7, 14.28], [-8.06, -1.43, 15.7], [-8.06, -4.28, 15.7], [-8.06, -2.85, 17.13], [-6.05, -2.85, 17.13], [-8.06, -4.28, 18.55], [-8.06, -1.43, 18.55], [-8.06, -5.7, 19.98], [-6.05, -5.7, 19.98], [-8.06, -1.43, 21.4], [-8.06, -4.28, 21.4], [-8.09, -2.87, 22.8], [-6.08, -2.91, 22.77], [-8.22, -4.58, 23.85], [-7.9, -1.48, 24.22], [-8.2, -5.45, 25.63], [-5.99, -5.51, 25.9], [-8.0, -3.46, 26.08], [-4.03, -4.98, 6.96], [-4.03, -5.69, 8.64], [-10.07, -5.94, 8.67], [-4.03, -1.62, 9.87], [-4.03, -4.32, 10.05], [-4.03, -2.85, 11.43], [-2.01, -2.85, 11.46], [-4.03, -4.28, 12.85], [-4.03, -1.43, 12.85], [-4.03, -5.7, 14.28], [-2.02, -5.7, 14.28], [-4.03, -1.43, 15.7], [-4.03, -4.28, 15.7], [-4.03, -2.85, 17.13], [-2.02, -2.85, 17.13], [-4.03, -4.28, 18.55], [-4.03, -1.43, 18.55], [-4.03, -5.7, 19.98], [-2.02, -5.7, 19.98], [-4.03, -1.43, 21.4], [-4.03, -4.28, 21.4], [-4.08, -2.87, 22.83], [-2.06, -2.8, 22.9], [-4.18, -4.4, 24.18], [-4.16, -1.42, 24.23], [-3.8, -5.75, 25.63], [-9.99, -6.83, 25.77], [-2.18, -4.46, 25.75], [-8.06, -10.69, 6.96], [-8.06, -11.39, 8.64], [-2.01, -0.23, 8.67], [-8.06, -7.32, 9.87], [-8.06, -10.02, 10.05], [-8.06, -8.55, 11.43], [-6.04, -8.55, 11.46], [-8.06, -9.98, 12.85], [-8.06, -7.13, 12.85], [-4.03, 0.0, 14.28], [-2.02, 0.0, 14.28], [-8.06, -7.13, 15.7], [-8.06, -9.98, 15.7], [-8.06, -8.55, 17.13], [-6.05, -8.55, 17.13], [-8.06, -9.98, 18.55], [-8.06, -7.13, 18.55], [-4.03, 0.0, 19.98], [-2.02, 0.0, 19.98], [-8.06, -7.13, 21.4], [-8.06, -9.98, 21.4], [-8.04, -8.51, 22.88], [-6.03, -8.64, 22.85], [-8.19, -10.03, 24.26], [-7.83, -7.15, 24.41], [-3.72, -0.02, 25.6], [-2.05, -1.34, 25.72], [-5.97, -10.34, 25.66], [-4.03, -10.69, 6.96], [-12.09, -11.39, 8.64], [-6.04, -0.23, 8.67], [-4.03, -7.32, 9.87], [-4.03, -10.02, 10.05], [-4.03, -8.55, 11.43], [-10.08, -8.55, 11.46], [-4.03, -9.98, 12.85], [-4.03, -7.13, 12.85], [0.0, 0.0, 14.28], [-6.05, 0.0, 14.28], [-4.03, -7.13, 15.7], [-4.03, -9.98, 15.7], [-4.03, -8.55, 17.13], [-10.08, -8.55, 17.13], [-4.03, -9.98, 18.55], [-4.03, -7.13, 18.55], [0.0, 0.0, 19.98], [-6.05, 0.0, 19.98], [-4.03, -7.13, 21.4], [-4.03, -9.98, 21.4], [-4.01, -8.58, 22.83], [-10.06, -8.4, 22.9], [-3.87, -10.22, 23.96], [-4.17, -7.21, 24.35], [0.01, -0.05, 25.59], [-5.92, -0.35, 25.88], [-3.65, -9.67, 26.41], [-2.99, -0.72, 50.64], [-0.3, -0.73, 50.04], [-1.64, -3.01, 49.07], [-0.28, -0.73, 47.29], [-1.63, -3.01, 46.38], [-2.97, -0.73, 45.51], [-1.63, -3.01, 43.68], [-2.97, -0.73, 42.79], [-0.28, -0.73, 41.9], [-2.97, -0.73, 40.07], [-0.28, -0.73, 39.18], [-1.63, -3.01, 38.29], [-0.28, -0.73, 36.46], [-1.63, -3.01, 35.57], [-2.97, -0.73, 34.68], [-1.63, -3.01, 32.86], [-2.97, -0.74, 31.95], [-0.28, -0.69, 31.09], [-2.89, -0.79, 29.2], [-0.3, -0.69, 28.37], [-1.64, -2.89, 26.91], [-7.02, -3.01, 50.64], [-4.33, -3.01, 50.04], [-5.67, -5.29, 49.07], [-4.32, -3.01, 47.29], [-5.66, -5.29, 46.38], [-7.0, -3.01, 45.51], [-5.66, -5.29, 43.68], [-7.0, -3.01, 42.79], [-4.32, -3.01, 41.9], [-7.0, -3.01, 40.07], [-4.31, -3.01, 39.18], [-5.66, -5.29, 38.29], [-4.31, -3.01, 36.46], [-5.66, -5.29, 35.57], [-7.0, -3.01, 34.68], [-5.66, -5.29, 32.86], [-7.02, -3.01, 31.96], [-4.36, -2.99, 30.98], [-7.3, -3.03, 29.27], [-4.27, -3.0, 28.21], [-5.81, -5.17, 27.87], [-7.02, -7.57, 50.64], [-4.33, -7.57, 50.04], [-5.67, -9.85, 49.07], [-4.32, -7.57, 47.29], [-5.66, -9.85, 46.38], [-7.0, -7.57, 45.51], [-5.66, -9.85, 43.68], [-7.0, -7.57, 42.79], [-4.32, -7.57, 41.9], [-7.0, -7.57, 40.07], [-4.31, -7.57, 39.18], [-5.66, -9.85, 38.29], [-4.31, -7.57, 36.46], [-5.66, -9.85, 35.57], [-7.0, -7.57, 34.68], [-5.66, -9.85, 32.86], [-6.99, -7.61, 31.97], [-4.29, -7.48, 31.06], [-7.0, -7.65, 29.26], [-4.28, -7.33, 28.35], [-5.44, -9.53, 27.39], [-2.99, -5.29, 50.64], [-8.36, -5.29, 50.04], [-9.7, -7.57, 49.07], [-8.35, -5.29, 47.29], [-9.69, -7.57, 46.38], [-2.97, -5.29, 45.51], [-9.69, -7.57, 43.68], [-2.97, -5.29, 42.79], [-8.35, -5.29, 41.9], [-2.97, -5.29, 40.07], [-8.35, -5.29, 39.18], [-9.69, -7.57, 38.29], [-8.35, -5.29, 36.46], [-9.69, -7.57, 35.57], [-2.97, -5.29, 34.68], [-9.69, -7.57, 32.86], [-2.96, -5.26, 31.99], [-8.34, -5.37, 31.12], [-2.89, -5.15, 29.26], [-8.38, -5.47, 28.44], [-9.75, -7.73, 27.51], [-11.05, -9.85, 50.64], [-8.36, -9.85, 50.04], [-5.67, -0.73, 49.07], [-8.35, -9.85, 47.29], [-5.66, -0.73, 46.38], [-11.04, -9.85, 45.51], [-5.66, -0.73, 43.68], [-11.03, -9.85, 42.79], [-8.35, -9.85, 41.9], [-11.03, -9.85, 40.07], [-8.35, -9.85, 39.18], [-5.66, -0.73, 38.29], [-8.35, -9.85, 36.46], [-5.66, -0.73, 35.57], [-11.04, -9.85, 34.68], [-5.66, -0.73, 32.86], [-11.02, -9.82, 31.95], [-8.32, -9.91, 31.01], [-11.05, -9.82, 29.26], [-8.27, -9.94, 28.18], [-5.76, -0.83, 27.81]], "largest_force_eV_per_A": 0.058}, "notes_on_the_results": {"warnings": ["ScF₃'s bare levels, and so the dipole, are those of its partly filled plane, and may be far from a real surface's. So may the line-up, where the crystals hardly bond.", "The joined cell has rearranged, moving an atom of F in ScF₃ by 2.6 Å, and another search could end elsewhere.", "Alone, the slab of ScF₃ has rearranged, moving an atom of F by 1.5 Å. Its bare levels are that slab's, and the work is measured against it."]}, "run_times": ["structure search with the learned potential PET-MAD and D3 (217 atoms): 414 s on 16 vCPUs (Intel Xeon).", "r²SCAN+rVV10 potentials and edges of a bulk crystal in our DFT code, 2 runs (3 to 4 atoms): 5 to 6 s each on 16 vCPUs (AMD EPYC).", "HSE06 band edges of a bulk crystal in our DFT code, 2 runs (3 to 4 atoms): 5 to 7 s each on 16 vCPUs (AMD EPYC).", "r²SCAN+rVV10 relaxation of a slab in our DFT code, 3 runs (105 to 217 atoms): 94 to 1,341 s each on 16 vCPUs (Intel Xeon).", "r²SCAN+rVV10 single point of a slab in our DFT code, 3 runs (105 to 217 atoms): 85 to 554 s each on 16 vCPUs (Intel Xeon)."]}